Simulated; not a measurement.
{"formula": "Fr2RbScF6", "space_group": "Fm-3m", "property": "Bader charges", "method": {"name": "r²SCAN, with Bader's analysis of the density", "program": "our DFT code", "known_error": "In our tests on over 100 crystals, our DFT code's and VASP's mean charges of an element differed by 0.01 e in the median, and by about 0.3 e at most, in perchlorates, where our DFT code's match a calculation with all the electrons."}, "notes": ["A Bader charge is not an oxidation state: in a salt it's usually smaller, and in an alloy it also counts how the atoms share the space.", "Our own script averages the atoms' charges, and gives any maximum of the density on a bond between two like atoms of a non-metal or metalloid to those atoms.", "The values leave out spin–orbit coupling.", "The remaining notes are on the crystal's structure and ground state.", "Nearly all the compounds of Fr from which the hull is built are copies of like elements' compounds, so a missing competing phase is likelier than usual.", "The gap of a halide in r²SCAN is typically 25 to 35% too narrow, by our tests."], "values": {"mean_charges_e": {"Fr": 0.94, "Rb": 0.9, "Sc": 2.23, "F": -0.83}, "mean_basin_volumes_Å3": {"Fr": 39.7, "Rb": 23.8, "Sc": 8.0, "F": 16.5}}, "structure": {"cell": {"a": 9.443}, "sites": [["Fr", "8c", 0.25, 0.25, 0.25], ["Rb", "4a", 0, 0, 0], ["Sc", "4b", 0.5, 0.5, 0.5], ["F", "24e", 0.2858, 0, 0]], "relaxed_in": "r²SCAN", "starting_structure": "a guess, made by putting other elements into another crystal's structure, with its cell estimated from like compounds, by learned potentials and a fit to DFT's volumes"}, "ground_state": {"method": "r²SCAN", "program": "our DFT code", "energy_above_hull_meV_per_atom": 0, "magnetic_order": "none"}, "run_times": {"this_property": ["Our DFT code, r²SCAN single point with Bader charges (10 atoms, 6×6×6 k-mesh): 20 s on 4 vCPUs (Intel Xeon)."]}}